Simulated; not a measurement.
{"series": "Selective deposition: WF₆ [tungsten hexafluoride] on a layer of each inhibitor on bare TiN(100)", "what_changes": "the inhibitor", "about": "These values are gathered from the members' own records, and the series may have further members that aren't given here. A pair of members is compared in the methods that have both. The methods disagree on it if two put it in opposite orders, each by more than any stated margin, and it's otherwise too close to tell if one is within that margin. Signs are counted likewise. A percentage is null where the mean size is within the margin. Agreement between methods doesn't show that they're right.", "quantities": [{"quantity": "the whole precursor's adsorption energy on the full layer, in eV", "methods_and_checks": ["Plane-wave PAW DFT on slabs in the DFT code. Learned potentials proposed the structures, r²SCAN+rVV10 converged them, and any other method is a single point on those. Energies have no zero-point terms. Each member has the fastest of its searched reactions, by transition-state theory at 250 °C and 10 Pa, so the sort can change along the series. A product can fall back until its by-product leaves, or until a further step uses it up, which is assumed to take a second. An H atom that splits off an arriving molecule on a metal is assumed not to return. The layer is one packing in a small periodic cell, on an ideal slab, and a missing molecule repeats in every cell. A real layer has a range of gaps, and boundaries and dirt, and can spread aside to make room. A co-reactant can also change it, as by hydrolysing a silane's remaining ligands. So these numbers don't say whether a real film grows. No barrier in a layer has been checked against a measurement. Forty cases on layers were searched again, from another seed and with twice the effort. In r²SCAN+rVV10, 76 bound states moved by 0.06 eV on average (5% of the binding), and three were lower by 0.2 to 0.9 eV. 126 reactions' tops moved by 0.15 eV (13% of their mean distance from the gas's level): 12 were lower by 0.2 to 1.3 eV, and 14 higher by 0.2 to 1.0. So the fastest rate at 250 °C moved over a hundredfold on 17 of 75 faces. Both searches share their potentials and their rules for sites, and can miss the same path. These are calculated steps on ideal slabs, and no forecast of whether or where a film grows, even where the methods agree. A rule that we built on such steps called 22 of 50 published cases of selective deposition rightly (44%), where always saying “no selectivity” gets 25."], "members": [{"member": "AcOH [acetic acid]", "note": "It's held by a transfer of charge, with no bond, and so this depends on its coverage.", "r²SCAN+rVV10": -1.05, "rev-vdW-DF2": -0.82, "optB88-vdW": -1.02}, {"member": "BuSH [butanethiol]", "r²SCAN+rVV10": -0.48, "rev-vdW-DF2": -0.41, "optB88-vdW": -0.56}, {"member": "Hacac [acetylacetone (enol)]", "note": "It's held by a transfer of charge, with no bond, and so this depends on its coverage.", "r²SCAN+rVV10": -1.3, "rev-vdW-DF2": -1.03, "optB88-vdW": -1.24}, {"member": "SiMe₂(NMe₂)₂ [bis(dimethylamino)dimethylsilane]", "r²SCAN+rVV10": -3.47, "rev-vdW-DF2": -2.68, "optB88-vdW": -3.03}, {"member": "aniline", "r²SCAN+rVV10": -0.57, "rev-vdW-DF2": -0.48, "optB88-vdW": -0.65}], "agreement": {"margin": 0.1, "all methods": {"on_each_member's_sign": {"agree": 5, "disagree": 0}, "on_each_pair's_order": {"agree": 9, "disagree": 0, "too_close_to_tell": 1}}, "rev-vdW-DF2 against r²SCAN+rVV10": {"on_each_member's_sign": {"agree": 5, "disagree": 0}, "on_each_pair's_order": {"agree": 9, "disagree": 0, "too_close_to_tell": 1}, "mean_difference": 0.29, "mean_absolute_difference_as_percent_of_the_mean_size": 21.1, "mean_absolute_difference_in_changes_between_members_as_percent_of_their_mean_size": 24.1}, "optB88-vdW against r²SCAN+rVV10": {"on_each_member's_sign": {"agree": 5, "disagree": 0}, "on_each_pair's_order": {"agree": 9, "disagree": 0, "too_close_to_tell": 1}, "mean_difference": 0.074, "mean_absolute_difference_as_percent_of_the_mean_size": 10.0, "mean_absolute_difference_in_changes_between_members_as_percent_of_their_mean_size": 17.6}}}, {"quantity": "the energy of the fastest reaction's top on the full layer, from the reactants, in eV"}, {"quantity": "the whole precursor's adsorption energy on the layer with one molecule missing, in eV", "methods_and_checks": ["Plane-wave PAW DFT on slabs in the DFT code. Learned potentials proposed the structures, r²SCAN+rVV10 converged them, and any other method is a single point on those. Energies have no zero-point terms. Each member has the fastest of its searched reactions, by transition-state theory at 250 °C and 10 Pa, so the sort can change along the series. A product can fall back until its by-product leaves, or until a further step uses it up, which is assumed to take a second. An H atom that splits off an arriving molecule on a metal is assumed not to return. The layer is one packing in a small periodic cell, on an ideal slab, and a missing molecule repeats in every cell. A real layer has a range of gaps, and boundaries and dirt, and can spread aside to make room. A co-reactant can also change it, as by hydrolysing a silane's remaining ligands. So these numbers don't say whether a real film grows. No barrier in a layer has been checked against a measurement. Forty cases on layers were searched again, from another seed and with twice the effort. In r²SCAN+rVV10, 76 bound states moved by 0.06 eV on average (5% of the binding), and three were lower by 0.2 to 0.9 eV. 126 reactions' tops moved by 0.15 eV (13% of their mean distance from the gas's level): 12 were lower by 0.2 to 1.3 eV, and 14 higher by 0.2 to 1.0. So the fastest rate at 250 °C moved over a hundredfold on 17 of 75 faces. Both searches share their potentials and their rules for sites, and can miss the same path. These are calculated steps on ideal slabs, and no forecast of whether or where a film grows, even where the methods agree. A rule that we built on such steps called 22 of 50 published cases of selective deposition rightly (44%), where always saying “no selectivity” gets 25."], "members": [{"member": "AcOH [acetic acid]", "r²SCAN+rVV10": -2.56, "rev-vdW-DF2": -1.9, "optB88-vdW": -2.28}, {"member": "BuSH [butanethiol]", "note": "It binds more strongly beyond a barrier to its entry.", "r²SCAN+rVV10": -0.61, "rev-vdW-DF2": -0.48, "optB88-vdW": -0.68}, {"member": "Hacac [acetylacetone (enol)]", "note": "It binds more strongly beyond a barrier to its entry. It's held by a transfer of charge, with no bond, and so this depends on its coverage.", "r²SCAN+rVV10": -1.26, "rev-vdW-DF2": -1.01, "optB88-vdW": -1.23}, {"member": "SiMe₂(NMe₂)₂ [bis(dimethylamino)dimethylsilane]", "r²SCAN+rVV10": -3.99, "rev-vdW-DF2": -3.24, "optB88-vdW": -3.53}, {"member": "aniline", "note": "It binds more strongly beyond a barrier to its entry. It's held by a transfer of charge, with no bond, and so this depends on its coverage.", "r²SCAN+rVV10": -0.74, "rev-vdW-DF2": -0.61, "optB88-vdW": -0.81}], "agreement": {"margin": 0.1, "all methods": {"on_each_member's_sign": {"agree": 5, "disagree": 0}, "on_each_pair's_order": {"agree": 10, "disagree": 0}}, "rev-vdW-DF2 against r²SCAN+rVV10": {"on_each_member's_sign": {"agree": 5, "disagree": 0}, "on_each_pair's_order": {"agree": 10, "disagree": 0}, "mean_difference": 0.384, "mean_absolute_difference_as_percent_of_the_mean_size": 21.0, "mean_absolute_difference_in_changes_between_members_as_percent_of_their_mean_size": 20.6}, "optB88-vdW against r²SCAN+rVV10": {"on_each_member's_sign": {"agree": 5, "disagree": 0}, "on_each_pair's_order": {"agree": 10, "disagree": 0}, "mean_difference": 0.126, "mean_absolute_difference_as_percent_of_the_mean_size": 9.9, "mean_absolute_difference_in_changes_between_members_as_percent_of_their_mean_size": 16.4}}}, {"quantity": "the energy of the fastest reaction's top on the layer with one molecule missing, from the reactants, in eV"}]}